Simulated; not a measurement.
{"series": "Adsorption of the hydrides of group 15 on a free monolayer of MoS₂, beyond DFT", "what_changes": "the element", "about": "These values are gathered from the members' own records, and the series may have further members that aren't given here. A pair of members is compared in the methods that have both. The methods disagree on it if two put it in opposite orders, each by more than any stated margin, and it's otherwise too close to tell if one is within that margin. Signs are counted likewise. A percentage is null where the mean size is within the margin. Agreement between methods doesn't show that they're right.", "quantities": [{"quantity": "adsorption energy, in eV", "methods_and_checks": ["Plane-wave PAW DFT, with one adsorbate in a periodic slab's cell. A learned potential proposed the poses, r²SCAN+rVV10 relaxed the best, and the other functionals took its lowest structure, which they relaxed again on metals and left as it was elsewhere, so another form may be lower in them. Each value is for the lowest structure found in which the adsorbate stays whole, counted from the clean slab and the free adsorbate, and is negative for binding. A member that reacted in every start, or in effect in its lowest structure, is missing. Reactions weren't searched for and no barrier was calculated, so a member with no remark on a lower product may be only metastable too. Members can also differ in their cell, as each one's coverage shows, and unlike surfaces in their slab's thickness and in how fully they're ended. The methods beyond DFT are single points on r²SCAN+rVV10's structures. The RPA takes the whole slab and PBEsol's orbitals, and rSE adds renormalised single excitations. A CCSD(T)-corrected value is RPA+rSE's on the slab, or failing that r²SCAN+rVV10's, plus CCSD(T)'s difference from it on a capped cluster."], "members": [{"member": "NH3", "note": "0.7 per nm²; no bond to the surface; in r²SCAN+rVV10 its class is unchecked against measurements; in RPA+rSE its class is unchecked against measurements; a value beyond DFT has a doubt", "RPA+rSE": -0.18, "RPA": -0.09, "r²SCAN+rVV10": -0.17, "rev-vdW-DF2": -0.17, "RPBE-D3": -0.15, "HSE06-D3": -0.19, "ωB97M-V": -0.18}, {"member": "PH3", "note": "0.7 per nm²; no bond to the surface; in r²SCAN+rVV10 its class is unchecked against measurements; in RPA+rSE its class is unchecked against measurements", "RPA+rSE": -0.17, "RPA": -0.14, "r²SCAN+rVV10": -0.18, "rev-vdW-DF2": -0.19, "RPBE-D3": -0.2, "HSE06-D3": -0.29, "ωB97M-V": -0.22}], "agreement": {"margin": 0.05, "all methods": {"on_each_member's_sign": {"agree": 2, "disagree": 0}, "on_each_pair's_order": {"agree": 0, "disagree": 0, "too_close_to_tell": 1}}, "RPA against RPA+rSE": {"on_each_member's_sign": {"agree": 2, "disagree": 0}, "on_each_pair's_order": {"agree": 0, "disagree": 0, "too_close_to_tell": 1}, "mean_difference": 0.06, "mean_absolute_difference_as_percent_of_the_mean_size": 34.3, "mean_absolute_difference_in_changes_between_members_as_percent_of_their_mean_size": null}, "r²SCAN+rVV10 against RPA+rSE": {"on_each_member's_sign": {"agree": 2, "disagree": 0}, "on_each_pair's_order": {"agree": 0, "disagree": 0, "too_close_to_tell": 1}, "mean_difference": 0.0, "mean_absolute_difference_as_percent_of_the_mean_size": 5.7, "mean_absolute_difference_in_changes_between_members_as_percent_of_their_mean_size": null}, "rev-vdW-DF2 against RPA+rSE": {"on_each_member's_sign": {"agree": 2, "disagree": 0}, "on_each_pair's_order": {"agree": 0, "disagree": 0, "too_close_to_tell": 1}, "mean_difference": -0.005, "mean_absolute_difference_as_percent_of_the_mean_size": 8.6, "mean_absolute_difference_in_changes_between_members_as_percent_of_their_mean_size": null}, "RPBE-D3 against RPA+rSE": {"on_each_member's_sign": {"agree": 2, "disagree": 0}, "on_each_pair's_order": {"agree": 0, "disagree": 0, "too_close_to_tell": 1}, "mean_difference": 0.0, "mean_absolute_difference_as_percent_of_the_mean_size": 17.1, "mean_absolute_difference_in_changes_between_members_as_percent_of_their_mean_size": null}, "HSE06-D3 against RPA+rSE": {"on_each_member's_sign": {"agree": 2, "disagree": 0}, "on_each_pair's_order": {"agree": 0, "disagree": 0, "too_close_to_tell": 1}, "mean_difference": -0.065, "mean_absolute_difference_as_percent_of_the_mean_size": 37.1, "mean_absolute_difference_in_changes_between_members_as_percent_of_their_mean_size": null}, "ωB97M-V against RPA+rSE": {"on_each_member's_sign": {"agree": 2, "disagree": 0}, "on_each_pair's_order": {"agree": 0, "disagree": 0, "too_close_to_tell": 1}, "mean_difference": -0.025, "mean_absolute_difference_as_percent_of_the_mean_size": 14.3, "mean_absolute_difference_in_changes_between_members_as_percent_of_their_mean_size": null}}}]}